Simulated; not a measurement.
{"formula": "GaSb3(PO4)6", "space_group": "R3", "property": "Raman spectrum", "method": {"name": "harmonic modes at Γ, from force constants, Born charges and Raman tensors by perturbation theory in r²SCAN, with Placzek's formula for a powder's areas at 532 nm and 300 K, off resonance", "program": "The DFT code, with our own scripts for the modes, their symmetries and their areas", "known_error": "In our tests on 40 insulators, half of 110 measured Raman lines were met within 1.4%, and nine in ten within 7%; the line of largest area was the one that is measured strongest in 8 of 10 crystals (whose spectra we took from memory), and no efficiency was set against a measured one."}, "notes": ["Strongest means of largest area. Widths aren't calculated, and a narrow line may stand taller.", "Only a few kinds of bond are examined in naming a mode's motion, so it may also stretch others.", "Stability away from Γ wasn't calculated.", "The values leave out spin–orbit coupling.", "The remaining notes are on the crystal's structure and ground state.", "The gap in r²SCAN is typically 20 to 30% too narrow, by our tests."], "caution": "Some of these results are doubtful; see the notes after them.", "structure": {"cell": {"a": 8.265, "c": 22.303}, "sites": [["Ga", "3a", 0, 0, 0.0005], ["Sb", "3a", 0, 0, 0.21], ["Sb", "3a", 0, 0, 0.5082], ["Sb", "3a", 0, 0, 0.7161], ["P", "9b", 0.0043, 0.7096, 0.6086], ["P", "9b", 0.0499, 0.3808, 0.7745], ["O", "9b", 0.007, 0.1975, 0.0504], ["O", "9b", 0.0347, 0.8322, 0.9491], ["O", "9b", 0.0833, 0.8608, 0.5587], ["O", "9b", 0.0885, 0.8651, 0.2596], ["O", "9b", 0.1468, 0.6846, 0.334], ["O", "9b", 0.1658, 0.467, 0.4371], ["O", "9b", 0.1926, 0.4424, 0.8269], ["O", "9b", 0.1952, 0.4452, 0.1244]], "relaxed_in": "r²SCAN", "starting_structure": "a guess, made by putting other elements into another crystal's structure, and relaxing or resizing it with learned potentials"}, "values": {"lines_allowed_by_symmetry": 66, "strongest_line_cm-1": 436, "strongest_line_percent_of_area": 16, "strongest_line_efficiency_1e-9_per_cm_per_sr": 77, "total_efficiency_1e-9_per_cm_per_sr": 470, "lines": [{"frequency_cm-1": 82, "symmetry": "E", "area_percent_of_strongest": 4, "kinetic_energy_and_motion": "O 85%; turns PO₄ groups"}, {"frequency_cm-1": 112, "symmetry": "E", "area_percent_of_strongest": 2, "kinetic_energy_and_motion": "O 80%; turns PO₄ groups"}, {"frequency_cm-1": 123, "symmetry": "A", "area_percent_of_strongest": 1, "kinetic_energy_and_motion": "Sb 49%, O 46%"}, {"frequency_cm-1": 130, "symmetry": "A", "area_percent_of_strongest": 2, "kinetic_energy_and_motion": "O 80%"}, {"frequency_cm-1": 132, "symmetry": "E", "area_percent_of_strongest": 1, "kinetic_energy_and_motion": "O 61%, Sb 16%, P 15%"}, {"frequency_cm-1": 156, "symmetry": "E", "area_percent_of_strongest": 2, "kinetic_energy_and_motion": "O 55%, Sb 34%"}, {"frequency_cm-1": 161, "symmetry": "A", "area_percent_of_strongest": 2, "kinetic_energy_and_motion": "O 35%, Ga 28%, Sb 22%"}, {"frequency_cm-1": 171, "symmetry": "E", "area_percent_of_strongest": 1, "kinetic_energy_and_motion": "O 47%, Sb 32%, P 16%"}, {"frequency_cm-1": 176, "symmetry": "A", "area_percent_of_strongest": 1, "kinetic_energy_and_motion": "O 62%, P 23%; shifts PO₄ groups"}, {"frequency_cm-1": 178, "symmetry": "E", "area_percent_of_strongest": 1, "kinetic_energy_and_motion": "O 43%, Sb 24%, Ga 18%"}, {"frequency_cm-1": 190, "symmetry": "A", "area_percent_of_strongest": 13, "kinetic_energy_and_motion": "O 57%, Sb 21%, P 16%"}, {"frequency_cm-1": 198, "symmetry": "A", "area_percent_of_strongest": 99, "kinetic_energy_and_motion": "O 88%; turns PO₄ groups"}, {"frequency_cm-1": 209, "symmetry": "E", "area_percent_of_strongest": "<1", "kinetic_energy_and_motion": "O 74%"}, {"frequency_cm-1": 215, "symmetry": "E", "area_percent_of_strongest": 1, "kinetic_energy_and_motion": "O 83%; turns PO₄ groups"}, {"frequency_cm-1": 234, "symmetry": "A", "area_percent_of_strongest": "<1", "kinetic_energy_and_motion": "O 78%; turns PO₄ groups"}, {"frequency_cm-1": 240, "symmetry": "A", "area_percent_of_strongest": 10, "kinetic_energy_and_motion": "O 88%; turns PO₄ groups"}, {"frequency_cm-1": 242, "symmetry": "E", "area_percent_of_strongest": 4, "kinetic_energy_and_motion": "O 62%, Sb 25%"}, {"frequency_cm-1": 245, "symmetry": "A", "area_percent_of_strongest": 4, "kinetic_energy_and_motion": "O 76%, Sb 20%; turns PO₄ groups"}, {"frequency_cm-1": 263, "symmetry": "A", "area_percent_of_strongest": 23, "kinetic_energy_and_motion": "O 68%, Sb 17%"}, {"frequency_cm-1": 269, "symmetry": "E", "area_percent_of_strongest": 4, "kinetic_energy_and_motion": "O 81%"}, {"frequency_cm-1": 272, "symmetry": "A", "area_percent_of_strongest": 2, "kinetic_energy_and_motion": "O 63%, Sb 31%"}, {"frequency_cm-1": 295, "symmetry": "E", "area_percent_of_strongest": 1, "kinetic_energy_and_motion": "O 77%"}, {"frequency_cm-1": 308, "symmetry": "E", "area_percent_of_strongest": 4, "kinetic_energy_and_motion": "O 63%, Sb 20%"}, {"frequency_cm-1": 311, "symmetry": "A", "area_percent_of_strongest": 7, "kinetic_energy_and_motion": "O 76%, P 20%; shifts PO₄ groups"}, {"frequency_cm-1": 336, "symmetry": "E", "area_percent_of_strongest": 1, "kinetic_energy_and_motion": "O 88%"}, {"frequency_cm-1": 342, "symmetry": "A", "area_percent_of_strongest": 1, "kinetic_energy_and_motion": "O 71%"}, {"frequency_cm-1": 351, "symmetry": "A", "area_percent_of_strongest": 14, "kinetic_energy_and_motion": "O 83%, P 16%"}, {"frequency_cm-1": 353, "symmetry": "E", "area_percent_of_strongest": 2, "kinetic_energy_and_motion": "O 68%"}, {"frequency_cm-1": 362, "symmetry": "A", "area_percent_of_strongest": 3, "kinetic_energy_and_motion": "O 79%"}, {"frequency_cm-1": 370, "symmetry": "E", "area_percent_of_strongest": 2, "kinetic_energy_and_motion": "O 78%"}, {"frequency_cm-1": 394, "symmetry": "E", "area_percent_of_strongest": 2, "kinetic_energy_and_motion": "O 90%; bends PO₄ groups"}, {"frequency_cm-1": 418, "symmetry": "E", "area_percent_of_strongest": 4, "kinetic_energy_and_motion": "O 91%; bends PO₄ groups"}, {"frequency_cm-1": 422, "symmetry": "A", "area_percent_of_strongest": 32, "kinetic_energy_and_motion": "O 95%; bends PO₄ groups"}, {"frequency_cm-1": 436, "symmetry": "A", "area_percent_of_strongest": 100, "kinetic_energy_and_motion": "O 88%; bends PO₄ groups"}, {"frequency_cm-1": 448, "symmetry": "E", "area_percent_of_strongest": 1, "kinetic_energy_and_motion": "O 95%; bends PO₄ groups"}, {"frequency_cm-1": 457, "symmetry": "A", "area_percent_of_strongest": 75, "kinetic_energy_and_motion": "O 91%; bends PO₄ groups"}, {"frequency_cm-1": 465, "symmetry": "E", "area_percent_of_strongest": 4, "kinetic_energy_and_motion": "O 90%; bends PO₄ groups"}, {"frequency_cm-1": 470, "symmetry": "A", "area_percent_of_strongest": "<1", "kinetic_energy_and_motion": "O 94%; bends PO₄ groups"}, {"frequency_cm-1": 539, "symmetry": "E", "area_percent_of_strongest": 2, "kinetic_energy_and_motion": "O 62%, P 36%; bends PO₄ groups"}, {"frequency_cm-1": 553, "symmetry": "E", "area_percent_of_strongest": "<1", "kinetic_energy_and_motion": "O 57%, P 40%; bends PO₄ groups"}, {"frequency_cm-1": 555, "symmetry": "A", "area_percent_of_strongest": "<1", "kinetic_energy_and_motion": "O 58%, P 38%; bends PO₄ groups"}, {"frequency_cm-1": 564, "symmetry": "A", "area_percent_of_strongest": 6, "kinetic_energy_and_motion": "O 55%, P 41%; bends PO₄ groups"}, {"frequency_cm-1": 584, "symmetry": "A", "area_percent_of_strongest": 2, "kinetic_energy_and_motion": "O 59%, P 40%; bends PO₄ groups"}, {"frequency_cm-1": 586, "symmetry": "E", "area_percent_of_strongest": 1, "kinetic_energy_and_motion": "O 59%, P 36%; bends PO₄ groups"}, {"frequency_cm-1": 602, "symmetry": "E", "area_percent_of_strongest": 2, "kinetic_energy_and_motion": "O 56%, P 34%; bends PO₄ groups"}, {"frequency_cm-1": 604, "symmetry": "A", "area_percent_of_strongest": 2, "kinetic_energy_and_motion": "O 57%, P 38%; bends PO₄ groups"}, {"frequency_cm-1": 609, "symmetry": "A", "area_percent_of_strongest": 11, "kinetic_energy_and_motion": "O 61%, P 33%; bends PO₄ groups"}, {"frequency_cm-1": 631, "symmetry": "E", "area_percent_of_strongest": 21, "kinetic_energy_and_motion": "O 64%, P 33%; bends PO₄ groups"}, {"frequency_cm-1": 652, "symmetry": "E", "area_percent_of_strongest": "<1", "kinetic_energy_and_motion": "O 63%, P 30%; bends PO₄ groups"}, {"frequency_cm-1": 655, "symmetry": "A", "area_percent_of_strongest": 2, "kinetic_energy_and_motion": "O 62%, P 30%; bends PO₄ groups"}, {"frequency_cm-1": 946, "symmetry": "E", "area_percent_of_strongest": 13, "kinetic_energy_and_motion": "O 67%, P 33%; stretches P–O antisymmetrically"}, {"frequency_cm-1": 968, "symmetry": "E", "area_percent_of_strongest": 10, "kinetic_energy_and_motion": "O 70%, P 30%; stretches P–O antisymmetrically"}, {"frequency_cm-1": 991, "symmetry": "A", "area_percent_of_strongest": 4, "kinetic_energy_and_motion": "O 69%, P 31%; stretches P–O antisymmetrically"}, {"frequency_cm-1": 999, "symmetry": "E", "area_percent_of_strongest": 2, "kinetic_energy_and_motion": "O 71%, P 29%; stretches P–O antisymmetrically"}, {"frequency_cm-1": 1003, "symmetry": "E", "area_percent_of_strongest": 2, "kinetic_energy_and_motion": "O 69%, P 31%; stretches P–O antisymmetrically"}, {"frequency_cm-1": 1007, "symmetry": "A", "area_percent_of_strongest": "<1", "kinetic_energy_and_motion": "O 74%, P 26%; stretches P–O antisymmetrically"}, {"frequency_cm-1": 1037, "symmetry": "E", "area_percent_of_strongest": "<1", "kinetic_energy_and_motion": "O 93%; stretches P–O"}, {"frequency_cm-1": 1057, "symmetry": "E", "area_percent_of_strongest": 2, "kinetic_energy_and_motion": "O 90%; stretches P–O"}, {"frequency_cm-1": 1060, "symmetry": "A", "area_percent_of_strongest": "<1", "kinetic_energy_and_motion": "O 89%; stretches P–O"}, {"frequency_cm-1": 1066, "symmetry": "A", "area_percent_of_strongest": 17, "kinetic_energy_and_motion": "O 96%; stretches P–O"}, {"frequency_cm-1": 1144, "symmetry": "A", "area_percent_of_strongest": 2, "kinetic_energy_and_motion": "O 69%, P 30%; stretches P–O antisymmetrically"}, {"frequency_cm-1": 1180, "symmetry": "A", "area_percent_of_strongest": 3, "kinetic_energy_and_motion": "O 70%, P 30%; stretches P–O antisymmetrically"}, {"frequency_cm-1": 1184, "symmetry": "E", "area_percent_of_strongest": 11, "kinetic_energy_and_motion": "O 64%, P 36%; stretches P–O antisymmetrically"}, {"frequency_cm-1": 1216, "symmetry": "E", "area_percent_of_strongest": 3, "kinetic_energy_and_motion": "O 65%, P 35%; stretches P–O antisymmetrically"}, {"frequency_cm-1": 1222, "symmetry": "A", "area_percent_of_strongest": 2, "kinetic_energy_and_motion": "O 64%, P 36%; stretches P–O antisymmetrically"}, {"frequency_cm-1": 1315, "symmetry": "A", "area_percent_of_strongest": 51, "kinetic_energy_and_motion": "O 65%, P 35%; stretches P–O antisymmetrically"}], "optical_modes_by_where_symmetry_allows_them": {"Raman and infrared": "33A + 33E"}, "mean_electronic_permittivity": 2.79}, "ground_state": {"method": "r²SCAN", "program": "dft", "energy_above_hull_meV_per_atom": 0, "magnetic_order": "none"}, "notes_on_the_results": {"notes": ["The line at 198 cm⁻¹ is 99% as strong as the strongest, so a small error could make them change places.", "In the vibration at 436 cm⁻¹, with the largest move of an atom taken as 0.1 Å, the first-order changes of length include −0.01 to +0.02 Å for P–O (1.48 to 1.55 Å long, and changing most at 1.55), −0.05 to +0.02 Å for Ga–O (1.93 to 1.95 Å long, and changing most at 1.93) and 0.00 to +0.04 Å for Sb–O (1.95 to 1.97 Å long).", "For the three strongest lines, the sites with at least 15% of the kinetic energy are: O8 (30%) and O7 (20%) in the A line at 436 cm⁻¹; O1 (18%) in the A line at 198 cm⁻¹; O7 (26%) and O3 (23%) in the A line at 457 cm⁻¹. An element's sites are numbered in the structure's order.", "Polar modes are given at their transverse frequencies, with only the Raman area that is scattered within about 15 cm⁻¹ of those. Their longitudinal and oblique waves scatter at other frequencies, up to 1324 cm⁻¹, and are left out of the lines, the total and the shares."]}, "run_times": {"this_property": ["r²SCAN DFPT Γ-point phonons, permittivity and Born charges with their ground state (34 atoms, 25 k-points, further k-points of its own for the field's response): 3.7 min on 16 vCPUs (Intel Xeon).", "r²SCAN DFPT Raman tensors and χ⁽²⁾ with their ground state (34 atoms, 2×2×2 k-mesh, 3×3×3 k-mesh for the density and further k-points of its own for the field's response): 92 s on 16 vCPUs (AMD EPYC).", "Together these used 83 vCPU-minutes."]}}